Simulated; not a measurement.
{"property": "segregation of a dopant, solute or vacancy to a planar fault", "host": "HfN", "host_structure": "rock-salt", "fault": "coherent twin boundary through the cations on (1 1 1)", "guest": "a vacancy of N", "series": ["Guests on sites of N at the coherent twin boundary through the cations on (1 1 1) in rock-salt HfN"], "definition": "A segregation energy is that of the cell with the guest at a site, less that with it at the reference, 9.2 Å from the fault's middle. A negative one means that the fault binds the guest. The crystal is mirrored across the boundary.", "method": "r²SCAN, with plane waves and PAW, in a fixed periodic cell of 252 sites, in which the faults lie 18 Å apart and the guest 9.6 Å from its images. The learned potential PET-MAD, which knows no charge, relaxed 12 starts, with the guest or its neighbours pushed off each site. r²SCAN relaxed every atom, from each ideal site, keeping each start's symmetry. The plane waves faded out smoothly about a cutoff of 510 eV, with Gaussian smearing of 0.2 eV, and energies are taken to zero width. It was relaxed on 3×3×1 k-points, and its energy is on 8×8×2. The DFT code's search for lower electronic states ran on each final structure, on the coarser mesh, and included magnetic ones. PBEsol and RPBE repeated the main sites as single points on r²SCAN's structures, at 480 and 480 eV. The structures were scaled by 0.995 for PBEsol and 1.011 for RPBE, which brings the pure host to that functional's own volume. There is no spin–orbit coupling, and no vibration or temperature. Neighbours are listed out to 2.76 Å, or to 1.22 times the nearest one's distance if that is more.", "known_errors": "These segregation energies haven't been checked against measurements. Wider or longer cells, or denser k-meshes, moved the energies of ten substitutional solutes in nonmagnetic elemental metals by 0.005 eV (5%) on average, and at most by 0.02. Larger cells weren't tried in compounds. A search with three times the starts and no symmetry changed one of 13 cases drawn at random, none of them an interstitial, by over 0.01 eV. That was Ni in TiN, by 0.06, which can leave its site in several directions. A metal's expansion is an estimate, corrected by the finer mesh's stress and a guessed stiffness, and can differ by 0.05 Å from its relaxed structure's.", "doubts": ["Some of these results are doubtful; see the notes after them."], "segregation_energy_on_the_site_nearest_the_fault's_middle_eV": {"r2SCAN": 0.107, "PBEsol": -0.08, "RPBE": -0.005}, "agreement": "The methods disagree on the sign. They span 0.187, or 292% of their mean size.", "sites": [{"height_ang": -1.39, "segregation_energy_eV": {"r2SCAN": 0.107, "PBEsol": -0.08, "RPBE": -0.005}, "r2SCAN": {"without_the_guest": {"neighbours_ang": "3 Hf at 2.235, 3 Hf at 2.313", "bader_charge_e": -1.96}, "neighbours_ang": "3 Hf at 2.203, 3 Hf at 2.340, 1 N at 2.726", "segregation_on_the_coarser_mesh_eV": 0.067}}, {"height_ang": -3.94, "segregation_energy_eV": {"r2SCAN": 0.149, "PBEsol": 0.006, "RPBE": 0.072}, "r2SCAN": {"without_the_guest": {"neighbours_ang": "3 Hf at 2.255, 3 Hf at 2.279", "bader_charge_e": -2.02}, "neighbours_ang": "3 Hf at 2.246, 3 Hf at 2.251", "segregation_on_the_coarser_mesh_eV": 0.157}}, {"height_ang": -6.58, "segregation_energy_eV": {"r2SCAN": -0.142}, "r2SCAN": {"without_the_guest": {"neighbours_ang": "6 Hf at 2.258", "bader_charge_e": -2.03}, "neighbours_ang": "6 Hf at 2.237", "segregation_on_the_coarser_mesh_eV": -0.123}}, {"height_ang": -9.18, "role": "the reference", "stands_at_eV": 0.0, "r2SCAN": {"without_the_guest": {"neighbours_ang": "6 Hf at 2.265", "bader_charge_e": -2.02}, "neighbours_ang": "6 Hf at 2.231"}}], "relaxation_volume_at_the_reference_from_the_cell's_pressure_r2SCAN_ang3": 0.0, "clean_fault_r2SCAN": {"energy_mJ_per_m2": -98.4, "expansion_along_the_normal_ang": 0.09, "volume_for_each_site_ang3": 11.64}, "perfect_crystal_r2SCAN": {"space_group": "Fm-3m (225)", "unstrained_cell_to_which_the_indices_refer": {"a_ang": 4.526, "b_ang": 4.526, "c_ang": 4.526, "alpha": 90.0, "beta": 90.0, "gamma": 90.0}, "bulk_modulus_at_fixed_shape_and_sites_GPa": 282}, "structures_r2SCAN": {"about": "The atoms are those nearest the guest, in Å from it, with z along the fault's normal.", "cell_ang": [[9.6, 0.0, 0.0], [-4.8, 8.314, 0.0], [0.0, 0.0, 36.737]], "at_a_height_of_-1.39_ang": ["Hf 1.577 -0.911 -1.239", "Hf 0.000 1.821 -1.239", "Hf -1.577 -0.911 -1.239", "Hf 1.636 0.945 1.380", "Hf 0.000 -1.889 1.380", "Hf -1.636 0.945 1.380", "N 0.000 0.000 2.726", "N 1.642 0.948 -2.574", "N 0.000 -1.896 -2.574", "N -1.642 0.948 -2.574", "N 1.616 2.813 0.011", "N -1.628 -2.806 0.011", "N 3.244 -0.007 0.011", "N 1.628 -2.806 0.011", "N -3.244 -0.007 0.011", "N -1.616 2.813 0.011", "Hf 0.000 0.000 -3.812", "Hf 3.170 1.830 -1.228", "Hf 0.000 -3.661 -1.228", "Hf -3.170 1.830 -1.228", "Hf 3.189 -1.841 1.382", "Hf 0.000 3.682 1.382", "Hf -3.189 -1.841 1.382"], "at_the_reference": ["Hf 1.578 0.911 1.286", "Hf 0.000 -1.823 1.286", "Hf 1.578 -0.911 -1.286", "Hf -1.578 0.911 1.286", "Hf 0.000 1.823 -1.286", "Hf -1.578 -0.911 -1.286", "N 1.625 0.938 -2.650", "N 1.625 -0.938 2.650", "N 0.000 -1.877 -2.650", "N 0.000 1.877 2.650", "N -1.625 0.938 -2.650", "N -1.625 -0.938 2.650", "N 1.625 2.815 0.000", "N -1.625 -2.815 0.000", "N 3.251 0.000 0.000", "N 1.625 -2.815 0.000", "N -3.251 0.000 0.000", "N -1.625 2.815 0.000", "Hf 0.000 0.000 3.846", "Hf 0.000 0.000 -3.846", "Hf 3.157 1.823 -1.292", "Hf 0.000 -3.645 -1.292", "Hf -3.157 1.823 -1.292", "Hf 3.157 -1.823 1.292", "Hf 0.000 3.645 1.292", "Hf -3.157 -1.823 1.292"]}, "notes_on_the_results": {"doubts": ["The two farthest sites differ by 0.142 eV, or 95% of the largest energy near the fault, so the reference is that uncertain."]}, "run_times": ["r²SCAN relaxation of the perfect crystal, in the DFT code (2 atoms): 21 s on 8 vCPUs (AMD EPYC).", "a search of a boundary's structures on the learned potential PET-MAD (28 atoms): 53 s on 16 vCPUs (AMD EPYC).", "r²SCAN relaxation of a fault, with single points of it and of the perfect crystal, in the DFT code (28 atoms): 845 s on 16 vCPUs (AMD EPYC).", "a search of a guest's sites and forms on the learned potential PET-MAD (252 atoms): 48 s on 16 vCPUs (Intel Xeon).", "r²SCAN runs of the wide cell without a guest, in the DFT code, 2 runs (252 atoms): 262 to 1,404 s each on 16 vCPUs (AMD EPYC, Intel Xeon).", "r²SCAN relaxation and single point of a guest at one site, in the DFT code, 4 runs (251 atoms): 82 to 163 s each on one H100.", "PBEsol search for the perfect crystal's volume, in the DFT code (2 atoms): 9 s on 8 vCPUs (AMD EPYC).", "PBEsol single points on r²SCAN's structures, in the DFT code (251 atoms): 1,955 s on 16 vCPUs (Intel Xeon).", "PBEsol single points on r²SCAN's structures, in the DFT code, 2 runs (251 atoms): 79 to 84 s each on one H100.", "RPBE search for the perfect crystal's volume, in the DFT code (2 atoms): 13 s on 8 vCPUs (AMD EPYC).", "RPBE single points on r²SCAN's structures, in the DFT code (251 atoms): 3,403 s on 16 vCPUs (Intel Xeon).", "RPBE single points on r²SCAN's structures, in the DFT code, 2 runs (251 atoms): 70 to 96 s each on one H100."]}